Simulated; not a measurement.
{"title": "Diffusion of Zn through Ta₄N₅, as an interstitial", "series": ["Guests in Ta₄N₅, between the sites", "Zn in conducting nitrides, between the sites"], "method": "Plane-wave PAW DFT in our DFT code, in a neutral periodic cell of the ideal crystal, of fixed size, at 0 K, with no zero-point energy or spin–orbit coupling. The learned potentials PET-MAD-S 1.6 and PET-OMat-S 1.0 proposed starting structures, and give none of the values. r²SCAN relaxed them with quicker settings: a 2×2×2 k-mesh, a smearing of 0.2 eV, coarser grids, larger cores for a host's late metals, and plane waves that fade out around 390 eV. r²SCAN's energies are single points at those structures, on a 5×5×5 mesh (interpolated from a coarser one) with that cutoff at 510 eV and a search for lower electronic and magnetic states, and are extrapolated from a smearing of 0.1 eV to none. PBEsol, RPBE and optB86b-vdW gave single points on the coarse mesh, with spin only where r²SCAN has moments and with those structures stretched to each one's own lattice, and take r²SCAN's correction for the mesh. Tantalum has 13 valence electrons.", "search": "As the barrier was high, each potential first led a narrow search of its own. Since a low form had been set aside, a wider search let a displaced atom go about 6.2 Å from the guest, in place of 4.7. That one isn't kept. In the one that is, the potential found 23 forms and tried 75 paths between them. Over all the searches, r²SCAN made 64 relaxations, screened the saddles that could matter by single points, and made 25 climbing-image elastic bands, from bent starts. No saddle's vibrations were calculated. The search lets the guest push out a host atom that stays near, but adds no other defect to the ideal crystal. This is diffusion through the perfect lattice, while in a real film grain boundaries are often much faster.", "definitions": "The migration barrier is the highest saddle of the lowest path found on which the guest can travel without end, over the defect's lowest form. The highest saddle over the guest's own element is the solution energy plus the barrier. The guest comes from hexagonal close-packed Zn. A relaxation volume is by how much the defect would swell the crystal at a fixed shape (which the bulk modulus also assumes), and directions are on the conventional cell's three axes.", "known_errors": "Interstitials' barriers in compounds haven't been checked against measurements. In tests, a final mesh 1.6 times as dense moved 9 barriers by 0.01 eV on average (0.4% of their size, and 0.03 eV at most), and 21 vacancies' formation energies by 0.03 eV on average (1.4% of their size, and 0.13 eV at most). Cells of twice the size moved 14 barriers by 0.09 eV on average (3.0% of their size, and 0.39 eV at most), and 12 vacancies' formation energies by 0.07 eV on average (2.3% of their size, and 0.29 eV at most). VASP in our DFT code's place moved 7 barriers by 0.01 eV on average (0.3% of their size, and 0.02 eV at most), and 4 vacancies' formation energies by 0.01 eV on average (0.3% of their size, and 0.02 eV at most). The search can miss a lower path or form. Of 53 routes that a test searched again, twice as hard and with other potentials, 4 ended with a saddle or a resting form over 0.1 eV lower, and 2 with one that much higher, by up to 23% of the barrier. ", "host": {"name": "Ta₄N₅", "structure": "rock salt with ordered vacancies on a fifth of the metal sites", "space_group": "I4/m (87)", "r²SCAN lattice constants, Å": [6.864, 6.864, 4.267], "r²SCAN bulk modulus, GPa": 311, "supercell": "135 sites, at least 12.6 Å from their images", "formation energy, eV per atom": {"r²SCAN": -1.26, "PBEsol": -1.26, "RPBE": -0.89, "optB86b-vdW": -1.26}, "r²SCAN mean Bader charges, e": {"Ta": 2.19, "N": -1.75}, "r²SCAN chemical potentials, in eV from the pure elements'": {"Ta-rich": {"Ta": 0.0, "N": -2.27}, "N-rich (where Ta vacancies cost nothing)": {"Ta": -1.96, "N": -0.7}}}, "values": {"migration barrier, eV": {"r²SCAN": 4.93, "PBEsol": 5.42, "RPBE": 4.76, "optB86b-vdW": 5.18}, "solution energy, eV": {"r²SCAN": 2.26, "PBEsol": 2.15, "RPBE": 2.59, "optB86b-vdW": 2.18}, "highest saddle over the guest's own element, eV": {"r²SCAN": 7.19, "PBEsol": 7.57, "RPBE": 7.35, "optB86b-vdW": 7.37}, "directions": "That barrier is for travel along [0 0 1] or any equivalent.", "migration barrier in all three dimensions (an upper bound), eV": {"r²SCAN": 5.17, "PBEsol": 5.44, "RPBE": 4.84, "optB86b-vdW": 5.26}, "agreement": "r²SCAN, PBEsol, RPBE and optB86b-vdW put the migration barrier from 4.76 to 5.42 eV, a spread of 13% of r²SCAN's value."}, "rates": {"about": "Each is log₁₀ of a rate in s⁻¹, as ν exp(−E/kT) with that functional's energy. ν is 3.9 THz, the frequency in a sine-shaped well of the limiting hop's r²SCAN height, length and mass. That leaves out the entropy and the number of equivalent hops, which can add two or more decades, and an error of 0.1 eV is 0.75 decades at 400 °C.", "one interstitial's passages over the highest saddle": {"100 °C": {"r²SCAN": -53.9, "PBEsol": -60.6, "RPBE": -51.7, "optB86b-vdW": -57.4}, "400 °C": {"r²SCAN": -24.3, "PBEsol": -28.0, "RPBE": -23.1, "optB86b-vdW": -26.2}, "800 °C": {"r²SCAN": -10.5, "PBEsol": -12.9, "RPBE": -9.8, "optB86b-vdW": -11.8}}}, "the lowest form, in r²SCAN": {"form": "The guest lies off the sites, 2.13 Å from the nearest.", "guest's nearest atoms' distances, Å": {"N": [2.14, 2.14, 2.17, 2.17, 2.17, 2.17]}, "guest's Bader charge, e": 1.2, "guest's Bader volume, Å³": 8.0, "guest's moment, μB": 0.0, "relaxation volume, Å³": 5.4, "atoms around the guest (x y z from it, Å)": "N 0.00 0.00 2.14; N 0.00 0.00 -2.14; N -0.63 -2.07 0.00; N 2.08 -0.63 0.00; N -2.08 0.63 0.00; N 0.63 2.08 0.00; Ta 1.97 -0.75 2.22; Ta -0.76 -1.97 -2.22; Ta -1.97 0.76 -2.22; Ta 0.76 1.97 2.22; Ta -0.76 -1.97 2.22; Ta 0.76 1.97 -2.22; Ta 1.97 -0.76 -2.22; Ta -1.97 0.76 2.22; Ta -2.78 -1.53 0.00; Ta 1.54 -2.78 0.00; Ta 2.78 1.54 0.00; Ta -1.53 2.78 0.00"}, "the highest saddle, in r²SCAN": {"on a hop in which": "an atom of Ta moves 2.92 Å", "that atom's nearest atoms' distances, Å": {"N": [1.92, 1.97, 2.07, 2.13]}, "guest's nearest atoms' distances, Å": {"N": [1.96, 2.07, 2.11, 2.18, 2.22, 2.4]}, "guest's Bader charge, e": 1.22, "guest's Bader volume, Å³": 8.2, "guest's moment, μB": 0.0, "relaxation volume, Å³": 15.4, "atoms around the guest (x y z from it, Å)": "N 0.38 -0.31 -1.89; N -1.98 0.61 0.07; N 0.14 -0.06 2.11; N 0.80 2.03 0.04; N -0.48 -2.17 0.03; N 2.30 -0.68 0.05; Ta -1.85 0.73 2.21; Ta 0.90 1.92 2.15; Ta -2.61 -1.53 -0.07; Ta -0.62 -2.02 2.23; Ta -1.40 2.74 -0.07; Ta -0.72 -2.16 -2.16; Ta 2.13 -0.81 2.23; Ta 1.18 2.20 -2.02; Ta 2.32 -0.93 -2.14; Ta 1.70 -2.82 -0.01; Ta 2.95 1.48 0.03; Ta -0.62 0.67 -3.21; N -1.01 2.51 -2.21"}, "path": {"about": "Energies here are r²SCAN's with the quicker settings, over form A, which is the lowest with the final ones. These hops can be repeated without end, and each round advances the guest by 4.27 Å along [0 0 1] on average.", "forms": {"A": {"energy, eV": 0.0, "form": "The guest lies off the sites, 2.13 Å from the nearest."}, "B": {"energy, eV": 1.16, "form": "The guest lies off the sites, 1.94 Å from the nearest. Empty or shared site: Ta (2.6 Å from the guest). An atom of Ta (4.1 Å from the guest) lies off the sites, 2.09 Å from an atom of N."}, "C": {"energy, eV": 0.74, "form": "The guest is on a site of Ta, 0.16 Å from its centre. An atom of Ta (3.2 Å from the guest) lies off the sites, 2.17 Å from an atom of N."}, "D": {"energy, eV": 1.39, "form": "The guest is on a site of Ta, 0.2 Å from its centre. Empty or shared site: Ta (2.7 Å from the guest). An atom of Ta (3.0 Å from the guest) lies off the sites, 2.14 Å from an atom of N. An atom of Ta (3.0 Å from the guest) lies off the sites, 2.14 Å from an atom of N."}}, "hops": [{"from": "A", "to": "B", "in which": "an atom of Ta moves 2.92 Å", "top, eV": 4.8}, {"from": "B", "to": "C", "in which": "the guest moves 2.65 Å", "top, eV": 1.65}, {"from": "C", "to": "D", "in which": "an atom of Ta moves 2.96 Å", "top, eV": 4.39}, {"from": "D", "to": "C", "in which": "an atom of Ta moves 2.96 Å", "top, eV": 4.39}, {"from": "C", "to": "B", "in which": "the guest moves 2.65 Å", "top, eV": 1.65}, {"from": "B", "to": "A", "in which": "an atom of Ta moves 2.92 Å", "top, eV": 4.8}]}, "run_times": ["r²SCAN relaxation of the perfect supercell, in our DFT code (135 atoms): 188 s on 16 vCPUs (AMD EPYC).", "r²SCAN single points at the full cutoff, on the fine mesh with a search for lower electronic states, and on the coarse mesh, in our DFT code, 4 runs (135 to 136 atoms): 647 to 3,643 s each on 16 vCPUs (AMD EPYC, Intel Xeon).", "single points in PBEsol, RPBE, optB86b-vdW, in our DFT code, 2 runs (135 to 136 atoms): 196 to 940 s each on 8 vCPUs (AMD EPYC, AMD EPYC 9755).", "relaxations of a reference crystal or molecule in each functional, in our DFT code, 8 runs (1 to 9 atoms): 5 to 170 s each on 8 vCPUs (AMD EPYC).", "a search for forms and paths with the learned potential PET-MAD-S 1.6, which only proposes structures, 2 runs (136 atoms): 1,388 to 2,909 s each on 8 vCPUs (Intel Xeon).", "a stretch of the search for the lowest path, which is many r²SCAN relaxations and elastic bands, in our DFT code, 10 runs (136 atoms): 797 to 3,118 s each on 16 vCPUs (AMD EPYC, Intel Xeon).", "a search for forms and paths with the learned potential PET-OMat-S 1.0, which only proposes structures (136 atoms): 1,380 s on 8 vCPUs (AMD EPYC)."]}